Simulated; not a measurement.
{"title": "Electromigration barriers: the divacancy in NiSi", "crystal": {"formula": "NiSi", "structure": "MnP type", "space group": "Pnma (62)", "r²SCAN conventional cell's edges in Å, and its angles": [5.111, 3.344, 5.57, 90.0, 90.0, 90.0]}, "method": "Plane-wave PAW DFT in our DFT code, in a periodic cell of 96 sites, at the perfect crystal's lattice at 0 K, with no spin–orbit coupling or zero-point energy. The learned potential PET-MAD proposed the starting structures, and gives none of the values. Structures and vibrations are r²SCAN's, without spin, with 0.25 eV of Gaussian smearing and k-points about 0.22 Å⁻¹ apart. Energies are single points on an interpolated mesh that is three times as fine, extrapolated from 0.15 eV of smearing to none, each with a search for lower electronic and magnetic states at 0.32 Å⁻¹. PBEsol and RPBE take those structures, scaled to their own volumes of the crystal. The smooth cutoff's middle is 480 eV in r²SCAN and 360 eV in the others. Each energy is corrected to zero pressure, by r²SCAN's stress and bulk modulus. The vibrations of form 2, the saddle of hop 3, the saddle of hop 6 and the saddle of hop 7 were run separately, in 52 minutes on an H100, and aren't among its listed runs.", "lab_check": "This method missed its lab check. The main method differed from the measured values of 12 energies of vacancies' formation and migration by 12% on average; 5 elements' activation energies of self-diffusion by 3% on average; 5 elements' diffusion coefficients at high temperatures by a factor of 6.9 on average (all too low); 7 tracers' activation energies in compounds by 27% on average (5 too high); and 4 tracers' diffusion coefficients in compounds by a factor of 110 on average (all too low). Those are in Al, Co, Cu, Mo, MoSi2, Ni2Si, Ni3Al, NiAl, TiAl and W, and we found no firm value for Ru, Rh or Ir. Only the compounds' tracers were outside our limits. Compounds were taken as exactly stoichiometric, though a slight excess of one element can move their energies by more than these misses.", "our_tests": "In r²SCAN, in five or six crystals of high symmetry, cells of over twice the size moved 24 single defects' formation energies by 2% on average (0.13 eV at most), and 10 vacancies' barriers by 2% (0.08 eV). One of those cells' 9 searches for an interstitial missed its lowest form, by 0.2 eV. Denser k-points moved such energies by under 1% on average, and prefactors by up to threefold. A second search, on another potential, repeated 20 of 20 defects' barriers, and VASP's single points differed on 13 by under 1% on average (0.04 eV at most). A search can still miss a lower form or route. ", "about": "As this defect travels it carries 1 Ni atom the other way and 1 Si atom the other way. A migration barrier is the highest saddle of the lowest route found on which the defect advances without end, over the lowest form that has the same atoms, which needn't lie on that route. How much it carries depends on its number too, so the activation energy adds its formation energy, with atoms taken from or given to the bulk. That is an effective energy at 300 °C, with the chemical potentials that the bulk's single defects set at the exact composition. Rates are from classical harmonic transition-state theory, with the forms in equilibrium with each other, and are poor for barriers under about 0.15 eV. All methods use r²SCAN's vibrations of all the free atoms, in which any mode under 1.0 THz counts as that, but for a saddle's unstable one. Diffusion is that of a walk on the listed hops. A hop with no prefactor of its own takes that of r²SCAN's limiting one, and a form with no vibrations of its own takes the entropy of r²SCAN's lowest. The walk's count of parallel paths can be threefold off. The temperatures stand for a working chip, an accelerated test and the hottest step in making its wiring, at zero pressure. The current's force isn't calculated here. Lengths are in Å, volumes in Å³, charges in e and moments in μB. Bader charges are rough, and are left out where the program found their basins unstable.", "search": {"about": "The potential tried hops of near atoms of either element into an empty site, and of two in a chain where one alone fell back. The defect had to stay within about 5 Å across, with at most three further misplaced atoms or empty sites. It sought no saddle over 7 eV. r²SCAN screened the likely hops by single points, and refined the lowest routes by climbing-image elastic bands.", "on the potential": {"forms": 170, "elastic bands": 641}, "in r²SCAN": {"single points": 39, "relaxations": 7, "elastic bands": 8}}, "effective formation energy of its lowest form, eV": {"r²SCAN": 2.38, "PBEsol": 2.58, "RPBE": 2.18, "spread": "0.39 eV, or 17% of their mean size"}, "binding energy of form 1 against its parts far apart (Si vacancy and Ni vacancy), in eV, positive if bound": {"r²SCAN": 0.36, "PBEsol": 0.31, "RPBE": 0.3}, "supercell": [[0.0, 0.0, -11.1402], [0.0, 10.0322, -5.5701], [10.2218, 0.0, 5.5701]], "perfect crystal, in r²SCAN": {"Si": {"mean Bader charge": 0.53, "mean Bader volume": 11.7}, "Ni": {"mean Bader charge": -0.53, "mean Bader volume": 12.1}}, "forms, with energies over each method's lowest": [{"form": 1, "energy, eV": {"r²SCAN": 0.0, "PBEsol": 0.0, "RPBE": 0.0}, "in r²SCAN": {"parts": [{"part": "Si vacancy", "neighbours": {"Ni": "1 at 2.26, 1 at 2.37, 1 at 2.39, 1 at 2.43, 1 at 2.48", "Si": "1 at 2.52, 1 at 2.57"}, "neighbours in the perfect cell": {"Ni": "1 at 2.26, 2 at 2.31, 1 at 2.36, 2 at 2.39", "Si": "2 at 2.65"}, "neighbours' mean Bader charges": {"Ni": -0.55, "Si": 0.47}}, {"part": "Ni vacancy", "neighbours": {"Si": "1 at 2.01, 1 at 2.13, 1 at 2.27, 1 at 2.32, 1 at 2.33", "Ni": "1 at 2.64, 1 at 2.68, 1 at 2.72, 1 at 2.74"}, "neighbours in the perfect cell": {"Si": "1 at 2.26, 2 at 2.31, 1 at 2.36, 2 at 2.39", "Ni": "2 at 2.64, 2 at 2.69"}, "neighbours' mean Bader charges": {"Si": 0.48, "Ni": -0.64}}], "the parts' distances from each other": [2.31], "structure": {"elements, in order": "Si47Ni47", "positions": [[0.8899, 0.8318, -5.0688], [1.5722, 2.4828, -2.2794], [4.2105, 2.5145, -0.4351], [3.4401, 0.8474, -3.2233], [0.852, 0.8521, -10.7539], [1.6292, 2.5048, -7.8875], [4.1707, 2.5099, -6.0275], [3.4572, 0.8479, -8.8182], [0.8145, 4.1187, -10.714], [1.6243, 5.8691, -7.8905], [4.2137, 5.8428, -6.0313], [3.4695, 4.1608, -8.8211], [0.906, 4.2098, -5.1241], [1.6311, 5.8435, -13.4716], [4.1909, 5.8391, -11.599], [3.4534, 4.1693, -3.2284], [0.9182, 7.4935, -10.7035], [1.6038, 9.2278, -7.8602], [4.2026, 9.2018, -6.0314], [3.4535, 7.5144, -8.8208], [0.9097, 7.5414, -5.1185], [1.6393, 9.1917, -13.4661], [4.1869, 9.1975, -11.5965], [3.4764, 7.5268, -3.2597], [6.0241, 0.8537, -5.102], [6.7664, 2.5069, -2.3527], [9.3133, 2.5109, -0.4638], [8.6116, 0.8561, -3.2783], [6.0474, 0.8481, 0.4714], [6.8248, 2.4867, -7.811], [8.7735, 0.8395, 2.4882], [6.0442, 4.1498, -5.1121], [6.7683, 5.8543, -2.3199], [9.3056, 5.8841, -0.4901], [8.6233, 4.1368, -3.3082], [6.0602, 4.1576, 0.471], [6.7473, 5.8444, -7.9006], [9.3133, 5.8003, -6.0433], [8.5892, 4.1668, 2.3634], [6.0284, 7.5295, -10.6703], [6.7612, 9.2002, -7.9015], [9.3107, 9.1742, -6.0408], [8.582, 7.5344, -8.8415], [6.0479, 7.5326, -5.0998], [6.7432, 9.2017, -2.3363], [9.3433, 9.3686, -0.5238], [8.5708, 7.5372, -3.2512], [2.4916, 2.5099, -4.5062], [5.0451, 2.508, -3.8278], [2.5869, 0.8484, -1.0487], [0.0411, 0.8195, -7.281], [2.4941, 2.5089, -10.0944], [5.1125, 2.5027, -9.3742], [2.5772, 0.8327, -6.6093], [0.0363, 4.1913, -7.3077], [2.4992, 5.813, -10.0883], [5.0705, 5.8438, -9.4135], [2.5864, 4.192, -6.6274], [0.0924, 4.2103, -12.9029], [2.5234, 5.8532, -4.5211], [5.0798, 5.8406, -3.8385], [2.5875, 4.1739, -1.0422], [0.0313, 7.6067, -7.2918], [2.5042, 9.1994, -10.075], [5.0571, 9.2026, -9.4], [2.6024, 7.5239, -6.6223], [0.0356, 7.491, -12.8788], [2.5124, 9.2126, -4.5222], [5.0723, 9.2028, -3.8417], [2.5983, 7.5116, -12.2038], [5.1542, 0.844, -1.7242], [7.6345, 2.4933, -4.5151], [10.2141, 2.4743, -3.8221], [7.7162, 0.8373, -1.0616], [5.123, 0.8393, -7.2967], [7.6607, 2.4686, 1.0849], [10.1805, 2.5531, 1.7273], [7.6634, 0.7507, -6.6324], [5.1591, 4.1767, -1.7294], [7.6333, 5.84, -4.5115], [10.1776, 5.8738, -3.8317], [7.7196, 4.1761, -1.0726], [5.1413, 4.1658, -7.3019], [7.6327, 5.8478, -10.092], [10.1773, 5.8735, 1.7006], [7.6986, 4.2297, -6.6308], [5.1502, 7.5254, -7.3036], [7.638, 9.2163, -10.0954], [10.1914, 9.1806, -9.3971], [7.7095, 7.5131, -6.6364], [5.1469, 7.5193, -1.729], [7.649, 9.2413, -4.5015], [10.1877, 9.1432, -3.8631], [7.7053, 7.5504, -1.0545]]}}}, {"form": 2, "energy, eV": {"r²SCAN": 0.1, "PBEsol": 0.11, "RPBE": 0.07}, "in r²SCAN": {"parts": ["Si vacancy", "Ni vacancy"], "the parts' distances from each other": [2.26], "its vibrations' entropy over form 1's, with thermal expansion, in k": 0.2, "its share of these defects at 300 °C": 0.07}}, {"form": 3, "energy, eV": {"r²SCAN": 0.25, "PBEsol": 0.19, "RPBE": 0.19}, "in r²SCAN": {"parts": ["Si vacancy", "Ni vacancy"], "the parts' distances from each other": [2.39]}}, {"form": 4, "energy, eV": {"r²SCAN": 0.3, "PBEsol": 0.24, "RPBE": 0.26}, "in r²SCAN": {"parts": ["Si vacancy", "Ni vacancy"], "the parts' distances from each other": [2.36]}}, {"form": 5, "energy, eV": {"r²SCAN": 0.7, "PBEsol": 0.5, "RPBE": 0.57}, "in r²SCAN": {"parts": ["Ni vacancy", "Ni vacancy", "Ni on Si's site"], "the parts' distances from each other, from an antisite's lattice site": [3.34, 2.31, 2.31], "other atoms far off any site, with that distance": [["Ni", 0.72]]}}, {"form": 6, "energy, eV": {"r²SCAN": 0.74, "PBEsol": 0.47, "RPBE": 0.57}, "in r²SCAN": {"parts": ["Ni vacancy", "Ni vacancy", "Ni on Si's site"], "the parts' distances from each other, from an antisite's lattice site": [2.64, 2.31, 2.39], "other atoms far off any site, with that distance": [["Ni", 0.9]]}}, {"form": 7, "energy, eV": {"r²SCAN": 0.92, "PBEsol": 1.02, "RPBE": 0.83}, "in r²SCAN": {"parts": ["Si vacancy", "Si vacancy", "Si on Ni's site"], "the parts' distances from each other, from an antisite's lattice site": [3.8, 2.39, 2.26]}}], "hops, with energies likewise": [{"hop": 1, "from form": 1, "to form": 4, "moves": ["Si goes 2.48 Å, from Si's site to Si's site"], "saddle, eV": {"r²SCAN": 0.72, "PBEsol": 0.6, "RPBE": 0.6}}, {"hop": 2, "from form": 6, "to form": 1, "moves": ["Ni goes 1.86 Å along about ⟨110⟩, from off the sites to Ni's site"], "saddle, eV": {"r²SCAN": 0.84, "PBEsol": 0.63, "RPBE": 0.69}}, {"hop": 3, "from form": 7, "to form": 3, "moves": ["Si goes 1.72 Å, from Ni's site to Si's site"], "saddle, eV": {"r²SCAN": 0.94, "PBEsol": 0.97, "RPBE": 0.83}, "r²SCAN Vineyard prefactor from form 1, THz": 11.0}, {"hop": 4, "from form": 1, "to form": 5, "moves": ["Ni goes 1.95 Å, from Ni's site to Si's site"], "saddle, eV": {"r²SCAN": 0.91, "PBEsol": 0.77, "RPBE": 0.77}, "r²SCAN Vineyard prefactor from form 1, THz": 230.0}, {"hop": 5, "from form": 2, "to form": 7, "moves": ["Si goes 2.39 Å, from Si's site to Ni's site"], "saddle, eV": {"r²SCAN": 1.0, "PBEsol": 1.02, "RPBE": 0.88}, "r²SCAN Vineyard prefactor from form 1, THz": 14.0}, {"hop": 6, "from form": 1, "to form": 2, "moves": ["Si goes 2.98 Å, from Si's site to Si's site"], "saddle, eV": {"r²SCAN": 0.98, "PBEsol": 0.95, "RPBE": 0.87}, "r²SCAN Vineyard prefactor from form 1, THz": 22.0}, {"hop": 7, "from form": 3, "to form": 6, "moves": ["Ni goes 1.74 Å, from Ni's site to off the sites"], "saddle, eV": {"r²SCAN": 0.96, "PBEsol": 0.76, "RPBE": 0.77}, "r²SCAN Vineyard prefactor from form 1, THz": 160.0}, {"hop": 8, "from form": 2, "to form": 3, "moves": ["Ni goes 2.8 Å, from Ni's site to Ni's site"], "saddle, eV": {"r²SCAN": 1.13, "PBEsol": 0.91, "RPBE": 0.91}, "r²SCAN Vineyard prefactor from form 1, THz": 450.0}], "directions": {"along a": {"the hops in one period of r²SCAN's route, each in some orientation and sense": [5, 3, 7, 2, 6, 5, 3, 7, 2, 6], "limiting hop": {"r²SCAN": 5, "PBEsol": 5, "RPBE": 5}, "migration barrier, eV": {"r²SCAN": 1.0, "PBEsol": 1.02, "RPBE": 0.88, "spread": "0.14 eV, or 15% of their mean size"}, "activation energy, with its formation, eV": {"r²SCAN": 3.38, "PBEsol": 3.6, "RPBE": 3.06, "spread": "0.54 eV, or 16% of their mean size"}, "r²SCAN migration volume": 1.0, "rates": {"r²SCAN unstable mode, i THz": 2.5, "r²SCAN Vineyard prefactor from form 1, in the fixed cell, THz": 14.0, "prefactor with thermal expansion, as used, THz": 22.0, "log10 of the passages over one such saddle each way, per second, over the number of defects in the lowest form": {"100 °C": {"r²SCAN": -0.1, "PBEsol": -0.5, "RPBE": 1.5, "spread": 2.0}, "300 °C": {"r²SCAN": 4.6, "PBEsol": 4.3, "RPBE": 5.6, "spread": 1.3}, "400 °C": {"r²SCAN": 5.9, "PBEsol": 5.7, "RPBE": 6.8, "spread": 1.1}}}, "log10 of the defect's own diffusion coefficient at 300 °C, in cm²/s": {"r²SCAN": -11.0, "PBEsol": -11.1, "RPBE": -10.0}, "limiting saddle, in r²SCAN": {"moving atoms": [{"element": "Si", "off the straight line": 0.16, "neighbours": {"Ni": "1 at 2.27, 1 at 2.39, 1 at 2.82, 1 at 2.87", "Si": "1 at 2.41, 1 at 2.55, 1 at 2.60, 1 at 2.88"}, "Bader charge": 0.19, "Bader volume": 16.0}], "structure": {"elements, in order": "Si47Ni47", "positions": [[0.932, 0.8662, -5.0792], [0.4364, 1.3143, -2.002], [4.1651, 2.5025, -0.4967], [3.4117, 0.8956, -3.2364], [0.9692, 0.8624, -10.6424], [1.6498, 2.5045, -7.8881], [4.1964, 2.5063, -6.0573], [3.4668, 0.8239, -8.8311], [0.9279, 4.1815, -10.7043], [1.6225, 5.8621, -7.8885], [4.2056, 5.8408, -6.0347], [3.4792, 4.1973, -8.8232], [0.9523, 4.1525, -5.0845], [1.6209, 5.7993, -13.4445], [4.1962, 5.8787, -11.6056], [3.3774, 4.1327, -3.2076], [0.8977, 7.549, -10.6647], [1.6788, 9.1471, -7.9147], [4.2053, 9.1926, -6.0223], [3.4907, 7.5238, -8.808], [0.89, 7.5119, -5.1003], [1.6271, 9.1884, -13.4794], [4.1983, 9.1952, -11.6016], [3.4767, 7.5129, -3.2266], [5.9996, 0.8451, -5.0787], [6.7367, 2.522, -2.3016], [9.2871, 2.498, -0.4254], [8.5624, 0.8399, -3.223], [6.0367, 0.8421, 0.4738], [6.8198, 2.4428, -7.9407], [9.272, 2.507, -6.0033], [6.022, 4.1851, -5.1071], [6.7485, 5.871, -2.3427], [9.3227, 5.8498, -0.4697], [8.5794, 4.1917, -3.2503], [6.0242, 4.177, 0.448], [6.7736, 5.8263, -7.9123], [9.3132, 5.8278, -6.0564], [8.5893, 4.0983, 2.3122], [6.0397, 7.5304, -10.6725], [6.754, 9.1892, -7.8859], [9.2965, 9.2254, -5.9924], [8.5932, 7.5197, -8.8448], [6.041, 7.5163, -5.1033], [6.8474, 9.2707, -2.3576], [9.2742, 9.2834, -0.5433], [8.5894, 7.5874, -3.2662], [2.5531, 2.5123, -4.5766], [5.051, 2.5285, -3.8299], [2.577, 0.7911, -1.0661], [0.042, 0.843, -7.3058], [2.5252, 2.5285, -10.0945], [5.0635, 2.507, -9.4167], [2.5913, 0.8129, -6.6403], [0.0377, 4.1617, -7.2971], [2.5136, 5.8888, -10.0645], [5.0801, 5.8514, -9.4116], [2.5962, 4.2011, -6.6427], [0.0371, 4.1392, -12.8607], [2.5182, 5.8677, -4.5171], [5.0545, 5.8362, -3.8367], [2.6506, 4.2325, -1.0109], [0.0321, 7.5643, -7.2942], [2.5271, 9.1885, -10.091], [5.06, 9.2083, -9.3961], [2.5982, 7.5207, -6.609], [0.0287, 7.5358, -12.8611], [2.5147, 9.1553, -4.5147], [5.0802, 9.1981, -3.8324], [2.5792, 7.5122, -12.193], [5.1314, 0.8317, -1.736], [7.607, 2.512, -4.4856], [10.1816, 2.509, -3.8364], [7.7032, 0.8364, -1.0399], [5.1522, 0.828, -7.3011], [7.5605, 2.5336, 1.0137], [10.2116, 2.5203, 1.6935], [7.6611, 0.8539, -6.5513], [5.1369, 4.1923, -1.738], [7.6379, 5.876, -4.5241], [10.1796, 5.8582, -3.8487], [7.7054, 4.2163, -1.0773], [5.1715, 4.157, -7.3138], [7.6357, 5.8214, -10.0914], [10.1807, 5.8132, 1.7335], [7.6948, 4.1714, -6.6203], [5.1633, 7.5206, -7.2954], [7.6285, 9.1995, -10.0803], [10.1741, 9.2244, -9.4533], [7.715, 7.496, -6.6548], [5.176, 7.5596, -1.7327], [7.5759, 9.1761, -4.5488], [10.2022, 9.232, -3.8179], [7.7094, 7.5158, -1.0564]]}}}, "along b": {"the hops in one period of r²SCAN's route, each in some orientation and sense": [4, 4, 1, 1], "limiting hop": {"r²SCAN": 4, "PBEsol": 4, "RPBE": 4}, "migration barrier, eV": {"r²SCAN": 0.91, "PBEsol": 0.77, "RPBE": 0.77, "spread": "0.15 eV, or 18% of their mean size"}, "activation energy, with its formation, eV": {"r²SCAN": 3.29, "PBEsol": 3.35, "RPBE": 2.95, "spread": "0.40 eV, or 13% of their mean size"}, "r²SCAN migration volume": -2.9, "rates": {"r²SCAN unstable mode, i THz": 2.7, "r²SCAN Vineyard prefactor from form 1, in the fixed cell, THz": 230.0, "prefactor with thermal expansion, as used, THz": 66.0, "log10 of the passages over one such saddle each way, per second, over the number of defects in the lowest form": {"100 °C": {"r²SCAN": 1.5, "PBEsol": 3.4, "RPBE": 3.5, "spread": 2.0}, "300 °C": {"r²SCAN": 5.8, "PBEsol": 7.0, "RPBE": 7.1, "spread": 1.3}, "400 °C": {"r²SCAN": 7.0, "PBEsol": 8.0, "RPBE": 8.1, "spread": 1.1}}}, "log10 of the defect's own diffusion coefficient at 300 °C, in cm²/s": {"r²SCAN": -9.8, "PBEsol": -8.5, "RPBE": -8.5}, "limiting saddle, in r²SCAN": {"moving atoms": [{"element": "Ni", "off the straight line": 0.17, "neighbours": {"Si": "2 at 2.30, 1 at 2.39, 1 at 2.56, 1 at 2.89", "Ni": "1 at 2.49, 1 at 2.74"}, "Bader charge": -0.17, "Bader volume": 13.6}], "structure": {"elements, in order": "Si47Ni47", "positions": [[0.89, 0.8165, -5.0987], [1.5732, 2.4903, -2.2057], [4.2218, 2.5097, -0.4527], [3.4433, 0.8398, -3.2168], [0.7768, 0.9473, -10.9435], [1.6197, 2.4976, -7.9193], [4.1438, 2.5027, -6.0144], [3.4659, 0.8411, -8.8176], [0.9178, 4.1663, -10.678], [1.6276, 5.8707, -7.8882], [4.181, 5.8512, -6.0303], [3.4592, 4.1601, -8.8275], [0.8867, 4.1845, -5.0787], [1.6146, 5.8425, -13.4623], [4.2185, 5.8627, -11.6059], [3.4197, 4.168, -3.2032], [0.9077, 7.5032, -10.7029], [1.6014, 9.2292, -7.8716], [4.2242, 9.1906, -6.0223], [3.4655, 7.5281, -8.8153], [0.9022, 7.5813, -5.1298], [1.6046, 9.1868, -13.4849], [4.1972, 9.2056, -11.5964], [3.4545, 7.5449, -3.2628], [6.0249, 0.8662, -5.0984], [6.7707, 2.5117, -2.3582], [9.3074, 2.5098, -0.45], [8.5929, 0.8787, -3.2921], [6.0711, 0.8559, 0.4772], [6.8093, 2.5097, -7.8309], [8.7226, 0.8409, 2.4739], [5.9936, 4.1663, -5.0898], [6.7615, 5.8596, -2.3331], [9.3195, 5.8872, -0.4941], [8.6158, 4.1501, -3.2865], [6.0593, 4.1644, 0.4647], [6.7441, 5.8406, -7.9202], [9.3337, 5.6267, -6.0892], [8.7618, 4.1703, 2.4776], [6.0523, 7.5229, -10.6731], [6.7747, 9.1822, -7.899], [9.3072, 9.1539, -6.0694], [8.6004, 7.5376, -8.8572], [6.0479, 7.5179, -5.1064], [6.7578, 9.2152, -2.3324], [9.3254, 9.3433, -0.5508], [8.5745, 7.5218, -3.2735], [2.4712, 2.5011, -4.4785], [5.0303, 2.5096, -3.8184], [2.6353, 0.8111, -1.0508], [0.0318, 0.8356, -7.3011], [2.5213, 2.481, -10.1037], [5.1105, 2.5097, -9.3836], [2.5703, 0.8209, -6.6205], [0.0396, 4.1771, -7.3007], [2.5201, 5.8505, -10.092], [5.072, 5.8419, -9.419], [2.567, 4.1818, -6.6236], [-0.3556, 3.2149, -12.3356], [2.4981, 5.8542, -4.5153], [5.0498, 5.8524, -3.8296], [2.6152, 4.218, -1.0352], [0.0294, 7.5999, -7.3164], [2.51, 9.1961, -10.0833], [5.073, 9.1996, -9.4035], [2.5962, 7.5413, -6.6271], [0.0236, 7.4115, -12.8607], [2.5069, 9.2348, -4.5346], [5.0826, 9.2024, -3.8421], [2.5963, 7.5356, -12.2058], [5.173, 0.8344, -1.7271], [7.6334, 2.5307, -4.5361], [10.2117, 2.4849, -3.8975], [7.7212, 0.8345, -1.0718], [5.1246, 0.8516, -7.2941], [7.6651, 2.5207, 1.0997], [10.1724, 2.476, 1.7586], [7.6708, 0.7911, -6.6331], [5.1732, 4.1818, -1.7331], [7.6353, 5.8278, -4.5235], [10.1904, 5.8688, -3.8384], [7.725, 4.1879, -1.0704], [5.1161, 4.1655, -7.2939], [7.6551, 5.8167, -10.0788], [10.1826, 5.9066, 1.681], [7.6061, 4.2405, -6.6244], [5.1565, 7.5167, -7.3062], [7.6404, 9.2211, -10.1032], [10.1785, 9.2491, -9.4396], [7.7175, 7.4804, -6.643], [5.1504, 7.5393, -1.7387], [7.6495, 9.2187, -4.5138], [10.1801, 9.1684, -3.8711], [7.7132, 7.5406, -1.0695]]}}}, "along c": {"the hops in one period of r²SCAN's route, each in some orientation and sense": [8, 7, 2, 6, 8, 7, 2, 6], "limiting hop": {"r²SCAN": 8, "PBEsol": 6, "RPBE": 8}, "migration barrier, eV": {"r²SCAN": 1.13, "PBEsol": 0.95, "RPBE": 0.91, "spread": "0.22 eV, or 22% of their mean size"}, "activation energy, with its formation, eV": {"r²SCAN": 3.51, "PBEsol": 3.53, "RPBE": 3.09, "spread": "0.43 eV, or 13% of their mean size"}, "r²SCAN migration volume": -4.0, "rates": {"r²SCAN unstable mode, i THz": 2.8, "r²SCAN Vineyard prefactor from form 1, in the fixed cell, THz": 450.0, "prefactor with thermal expansion, as used, THz": 80.0, "prefactor in a method with another limiting hop or lowest form, from r²SCAN's vibrations of those, with thermal expansion, as used, THz": {"PBEsol": 18.0}, "log10 of the passages over one such saddle each way, per second, over the number of defects in the lowest form": {"100 °C": {"r²SCAN": -1.4, "PBEsol": 0.4, "RPBE": 1.6, "spread": 3.0}, "300 °C": {"r²SCAN": 3.9, "PBEsol": 4.9, "RPBE": 5.9, "spread": 2.0}, "400 °C": {"r²SCAN": 5.4, "PBEsol": 6.1, "RPBE": 7.1, "spread": 1.7}}}, "log10 of the defect's own diffusion coefficient at 300 °C, in cm²/s": {"r²SCAN": -11.3, "PBEsol": -10.3, "RPBE": -9.8}, "limiting saddle, in r²SCAN": {"moving atoms": [{"element": "Ni", "off the straight line": 0.56, "neighbours": {"Si": "1 at 2.28, 1 at 2.29, 1 at 2.66, 1 at 2.85, 1 at 2.89", "Ni": "1 at 2.64, 1 at 2.67, 1 at 2.84"}, "Bader charge": -0.14, "Bader volume": 14.0}], "structure": {"elements, in order": "Si47Ni47", "positions": [[0.8043, 1.0446, -4.8127], [1.5257, 2.3975, -2.4265], [4.2298, 2.5068, -0.4575], [3.4848, 0.8391, -3.2383], [0.9658, 0.8245, -10.7193], [1.6385, 2.4947, -7.9102], [4.2182, 2.5057, -6.0483], [3.4587, 0.8281, -8.7819], [0.9146, 4.174, -10.6685], [1.6189, 5.8575, -7.8626], [4.2049, 5.8412, -6.0444], [3.4847, 4.1814, -8.8167], [0.9261, 4.0676, -5.0871], [1.6184, 5.8146, -13.4514], [4.1772, 5.861, -11.6094], [3.4598, 4.1812, -3.24], [0.908, 7.5502, -10.6676], [1.5863, 9.2846, -7.8609], [4.218, 9.1854, -6.017], [3.4469, 7.5382, -8.8008], [0.898, 7.4956, -5.0839], [1.604, 9.2344, -13.4349], [4.1723, 9.2056, -11.5912], [3.4724, 7.5185, -3.2314], [6.0129, 0.8224, -5.0747], [6.7683, 2.519, -2.3087], [9.3109, 2.527, -0.3361], [8.5855, 0.8347, -3.2135], [6.0541, 0.8159, 0.4908], [6.864, 2.4468, -7.9416], [9.2626, 2.4053, -6.0843], [6.0513, 4.193, -5.1105], [6.7696, 5.887, -2.3267], [9.3299, 5.8706, -0.4976], [8.5898, 4.178, -3.2592], [6.0266, 4.1939, 0.4585], [6.7894, 5.8247, -7.9348], [9.3338, 5.8243, -6.0446], [8.6722, 4.0287, 2.2585], [6.0465, 7.5314, -10.6807], [6.7855, 9.1756, -7.8972], [9.3151, 9.2089, -6.0041], [8.6265, 7.5064, -8.8647], [6.0562, 7.5227, -5.1241], [6.8305, 9.2516, -2.3644], [9.3233, 9.4008, -0.6217], [8.5991, 7.5851, -3.251], [2.5732, 2.522, -4.5137], [5.0868, 2.5241, -3.8316], [2.6489, 0.8522, -1.0515], [0.0257, 0.8795, -7.249], [2.5328, 2.5048, -10.0903], [5.0787, 2.5, -9.4035], [2.5431, 0.8579, -6.5607], [0.0384, 4.152, -7.3069], [2.5097, 5.8572, -10.0746], [5.075, 5.8606, -9.4106], [2.5994, 4.1761, -6.6291], [0.0366, 4.0884, -12.8548], [2.5253, 5.8575, -4.5187], [5.0827, 5.8623, -3.8392], [2.5807, 4.1261, -1.0693], [0.0473, 7.6069, -7.2806], [2.5089, 9.207, -10.0669], [5.0734, 9.1809, -9.3921], [2.5923, 7.5368, -6.613], [0.0443, 7.5136, -12.877], [2.5249, 9.181, -4.4984], [5.0791, 9.1875, -3.8244], [2.578, 7.5252, -12.198], [5.179, 0.8224, -1.7202], [7.624, 2.5049, -4.506], [10.1856, 2.4753, -3.8845], [7.714, 0.8353, -1.0344], [5.156, 0.8315, -7.2912], [7.5462, 2.5341, 1.0096], [9.6892, 1.4358, 3.0249], [7.6314, 0.8284, -6.5805], [5.1506, 4.193, -1.7316], [7.6498, 5.8799, -4.5126], [10.1871, 5.866, -3.8352], [7.7145, 4.212, -1.0738], [5.186, 4.157, -7.3129], [7.647, 5.8305, -10.1051], [10.1914, 5.7409, 1.7116], [7.716, 4.1981, -6.6275], [5.1613, 7.5149, -7.3095], [7.666, 9.1982, -10.0935], [10.198, 9.2219, -9.452], [7.7351, 7.4826, -6.6652], [5.1625, 7.5498, -1.7265], [7.5943, 9.1642, -4.5477], [10.1872, 9.1948, -3.8464], [7.7263, 7.5494, -1.0522]]}}}}, "for reference, copper's vacancy, calculated alike": {"migration barrier, eV": {"r²SCAN": 0.81, "PBEsol": 0.82, "RPBE": 0.69}, "activation energy, with its formation, eV": {"r²SCAN": 1.96, "PBEsol": 2.07, "RPBE": 1.68}}, "run_times": ["r²SCAN relaxation of the crystal, and its stresses in each functional, in our DFT code (8 atoms): 118 s on 16 vCPUs (AMD EPYC).", "r²SCAN relaxation in our DFT code, 8 runs (94 to 96 atoms): 8 to 12 s each on one H200.", "r²SCAN single point, with a search for lower electronic states, in our DFT code, 16 runs (94 to 96 atoms): 18 to 30 s each on one H200.", "PBEsol single point, with a search for lower electronic states, in our DFT code, 16 runs (94 to 96 atoms): 12 to 18 s each on one H200.", "RPBE single point, with a search for lower electronic states, in our DFT code, 16 runs (94 to 96 atoms): 12 to 21 s each on one H200.", "r²SCAN vibrations in our DFT code, 5 runs (94 to 96 atoms): 21 to 769 s each on one H200.", "search for forms and paths on a learned potential (94 atoms): 4,962 s on 16 vCPUs (AMD EPYC).", "r²SCAN single points on proposed structures in our DFT code, 7 runs (94 atoms): 10 to 30 s each on one H200.", "r²SCAN climbing-image elastic band in our DFT code, 8 runs (94 atoms): 22 to 33 s each on one H200.", "r²SCAN vibrations, for some of the atoms, in our DFT code, 6 runs (94 atoms): 11,426 to 18,045 s each on 16 vCPUs (Intel Xeon)."]}